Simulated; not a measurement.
{"material": "P6₃/mmc Ru(0001) on Cmcm AgCuS(001)", "family": "metals on semiconductors and insulators", "design": {"substrate": "AgCuS", "film": "Ru", "fit": 1}, "method": "One abrupt interface between two stoichiometric slabs in vacuum, at 0 K, with the film strained to the substrate. Indices are on the axes of each space group's standard setting. Each crystal was relaxed beforehand in r²SCAN+rVV10 in VASP. The learned potential PET-MAD ranked its faces and endings, and with D3 chose the arrangement, and but for magnetic metals and some other magnets set the film's thinning and inner displacements and each slab's far face, which DFT holds as they are. r²SCAN+rVV10 in our DFT code (PAW, 480 eV, dipole correction) relaxed up to 6 Å on each side of the interface, and the same atoms of each slab alone, for up to three pairs of endings. The values are those of the pair with the highest work of separation less the cost of its two cuts, which is the potential's less what the bare slabs gain in DFT. Band edges are those of the unstrained bulk crystals in HSE06, plus any spin–orbit shift from r²SCAN in VASP, lined up by the atoms' potentials in each slab's middle, and followed to the interface along any field there.", "check_against_measurements": {"summary": "The barriers were compared with published measurements on 249 pairs, whatever face was measured and with a pair's two barriers related by its measured gap, and were 0.45 eV off for electrons and 0.53 for holes (root mean square), with the largest misses on wide gaps. Their differences between two substrates under one metal beat predicting none, though for electrons only narrowly without the gaps of over 5 eV, but those between two metals on one substrate didn't: they were 0.44 eV off against 0.38, though 70% of those measured at 0.2 eV or more had the right sign. The works were compared with those of 62 pairs, mostly from liquid drops on ceramics or glass and then raised by 28% (the median by which the solid metals' calculated surface energies exceed their liquids' measured surface tensions), and were 0.76 J/m² too high on average, most of all on nitrides, SiC and diamond, and their differences were worse than predicting none (1.04 against 0.54 J/m²). The dipole is unchecked. Where two metals' barriers were calculated to differ by 0.65 eV or more, the measured difference was typically a third of that, so a ranking of metals is the calculation's, and may not hold in real contacts. The 25 electron barriers that were calculated at 0.6 eV or less, with 1.5 eV or more for holes, were 0.5 eV too low on average. About a fifth of the library was added after this comparison: most of its magnets, ordered alloys and semimetals, every crystal of over 24 atoms, and those with Pr, Nd or a noble gas. Eleven electron barriers with those metals, seven of them Cr's, were then 0.77 eV off, or 0.43 without Cr on BN, which was 2.2 eV too low. Three more were stopped unfinished.", "properties": {"electron barrier": {"bar": "missed, with an error in a change of substrate of 0.63 eV, against a bar of 0.40 and 1.31 for predicting no change", "least_change_taken_as_resolved": "0.65 eV"}, "hole barrier": {"bar": "missed, with an error in a change of substrate of 0.80 eV, against a bar of 0.40 and 1.71 for predicting no change", "least_change_taken_as_resolved": "0.8 eV"}}, "failed": {"a barrier's change between two metals on one substrate": "an error of 0.44 eV, against a bar of 0.40 and 0.38 for predicting no change", "work of separation": "an error in a change of 1.04 J/m², against a bar of 0.45 and 0.54 for predicting no change"}}, "known_limit": "Against measurements of liquid metals on crystals with a gap, this method's works of separation did worse than predicting no change. They are those of ideal, clean faces, and can be many times the measured ones, above all on diamond, SiC and nitrides.", "warnings": ["Nothing tests how far the two crystals would react in time, or whether this interface could be grown. Other faces, endings or oxygen contents can give very different values."], "caution": "Some of these results are doubtful; see the notes after them.", "substrate": {"formula": "AgCuS", "space_group": "Cmcm", "lattice_lengths_A": [3.934, 6.718, 8.112], "face": "(001)", "cells_in_the_ending": 4, "outer_planes_before_relaxing": "Cu₂S₂, Ag₄ at 2.0 Å", "on_the_relaxed_bare_face": "each element's outermost atom lies at a depth of 0.0 Å for S, 0.2 Å for Cu and 2.0 Å for Ag", "hse06_gap_eV": 1.13, "r2scan_rvv10_gap_without_spin_orbit_coupling_eV": 0.47, "spin_orbit_coupling_included": true, "bare_ionisation_energy_eV": 4.97, "bare_electron_affinity_eV": 3.84}, "film": {"formula": "Ru", "space_group": "P6_3/mmc", "lattice_lengths_A": [2.699, 2.699, 4.267], "face": "(0001)", "cells_in_the_ending": 1, "outer_planes_before_relaxing": "Ru, Ru at 2.1 Å", "note": "The lattice lengths are the unstrained crystal's, and the bare levels the strained film's.", "bare_work_function_eV": 5.25}, "fit": "9 cells of Ru(0001) on 4 of AgCuS(001), with [1-210] along [1-10], in 52.9 Å² and 126 atoms; the film is strained by −2.8% and −4.2% in the plane and +1.7% along its normal", "values": {"electron_barrier_eV": 0.74, "hole_barrier_eV": 0.39, "work_of_separation_J_per_m2": 2.83, "shortest_distance_across_A": 2.35, "interface_dipole_eV": 0.66}, "standard_errors": {"electron_barrier_eV": 0.2, "hole_barrier_eV": 0.2, "interface_dipole_eV": 0.2}, "definitions": {"electron_barrier_eV": "The substrate's conduction edge less the Fermi level.", "hole_barrier_eV": "The Fermi level less the substrate's valence edge.", "work_of_separation_J_per_m2": "The energy to part the interface into two relaxed slabs, with the film still strained.", "shortest_distance_across_A": "The shortest distance between an atom of the substrate and one of the film.", "interface_dipole_eV": "How far joining raises the film's levels against the substrate's, from where a common vacuum level puts them.", "standard_errors": "Rough allowances for tied endings, a field in a slab, charge in r²SCAN's bands or a semimetal's gap on the k-mesh. They aren't statistical, and leave out the method's own error."}, "search": ["the learned potential PET-MAD, with D3's dispersion, relaxed 48 placings of 3 pairs of endings, and has a work of separation of 2.90 J/m² for this one", "AgCuS(001) is made neutral by a partly filled outer plane, and ends, before relaxing and in 4 cells of its face, in Cu₂S₂, Ag₄ at 2.0 Å", "Ru ends, before relaxing and in one cell of its face, in Ru, Ru at 2.1 Å"], "other_endings": ["in the same DFT with AgCuS ending in S, Ag₄ at 2.0 Å, which ranks 0.20 J/m² behind: electron barrier 0.78 eV, hole barrier 0.35 eV, dipole +0.06 eV and work of separation 2.69 J/m², with a bare ionisation energy of 5.54 eV for AgCuS and Ru–S nearest across (its joined cell's furthest atom, of Ag, moved 1.90 Å; less sure, for charge in r²SCAN's own bands, states deep in a bare slab's gap, a rearranged joined cell and a rearranged bare slab)", "in the same DFT with AgCuS ending in Cu₄S₃, Ag₄ at 2.0 Å, which ranks 0.41 J/m² behind: electron barrier 0.76 eV, hole barrier 0.36 eV, dipole +0.44 eV and work of separation 2.46 J/m², with a bare ionisation energy of 5.17 eV for AgCuS and Ru–S nearest across (its joined cell's furthest atom, of Cu, moved 1.68 Å; less sure, for charge in r²SCAN's own bands, states deep in a bare slab's gap, a rearranged joined cell, a rearranged bare slab and the start of a reaction or of mixing)"], "bonding": "shortest distance across 2.35 Å (Ru–S, the film's atom first); contacts within 1.17 times their covalent radii and 0.7 Å of both atoms' shortest: Ru–S 11.4 per nm² at 2.35–2.46 Å, Ru–Cu 5.7 per nm² at 2.64–2.90 Å, Ru–Ag 20.8 per nm² at 2.67–3.37 Å", "structure": {"cell_A": [[7.785, 0.0, 0.0], [-3.81, 6.79, 0.0], [0.0, 0.0, 50.4]], "symbols": "Cu S Cu S Ag Ag Ag Ag Cu S Cu S Cu S Cu S Ag Ag Ag Ag Cu S Cu S Cu S Cu S Ag Ag Ag Ag Cu S Cu S Cu S Cu S Ag Ag Ag Ag Cu S Cu S Cu S Cu S Ag Ag Ag Ag Cu S Cu S Cu S Cu S Ag Ag Ag Ag Cu S Cu S Ru Ru Ru Ru Ru Ru Ru Ru Ru Ru Ru Ru Ru Ru Ru Ru Ru Ru Ru Ru Ru Ru Ru Ru Ru Ru Ru Ru Ru Ru Ru Ru Ru Ru Ru Ru Ru Ru Ru Ru Ru Ru Ru Ru Ru Ru Ru Ru Ru Ru Ru Ru Ru Ru", "substrate_atoms": 72, "positions_from_the_learned_potential_A": [[1.91, 5.34, 7.68], [5.55, 0.66, 7.37], [3.81, 1.88, 7.6], [2.13, 3.21, 7.43], [6.68, 1.27, 9.4], [3.66, 3.82, 9.39], [4.08, 0.01, 9.55], [0.83, 3.52, 9.44], [2.26, 5.49, 11.62], [4.33, 4.39, 11.63], [4.33, 2.15, 11.67], [6.3, 0.94, 11.79], [-1.48, 5.41, 11.61], [0.42, 4.2, 11.71], [0.56, 1.9, 11.6], [2.53, 0.82, 11.44], [0.0, 0.0, 13.49], [-1.9, 3.39, 13.49], [0.08, 6.79, 13.49], [1.99, 3.39, 13.49], [3.22, 4.95, 15.52], [1.26, 6.1, 15.52], [5.12, 1.56, 15.52], [3.16, 2.71, 15.52], [-0.67, 4.95, 15.52], [-2.63, 6.1, 15.52], [1.23, 1.56, 15.52], [-0.73, 2.71, 15.52], [0.0, 0.0, 17.55], [-1.9, 3.39, 17.55], [0.08, 6.79, 17.55], [1.99, 3.39, 17.55], [2.74, 5.23, 19.57], [4.71, 4.08, 19.57], [4.65, 1.84, 19.57], [6.61, 0.69, 19.57], [-1.15, 5.23, 19.57], [0.81, 4.08, 19.57], [0.76, 1.84, 19.57], [2.72, 0.69, 19.57], [0.0, 0.0, 21.6], [-1.9, 3.39, 21.6], [0.08, 6.79, 21.6], [1.99, 3.39, 21.6], [3.22, 4.95, 23.63], [1.26, 6.1, 23.63], [5.12, 1.56, 23.63], [3.16, 2.71, 23.63], [-0.67, 4.95, 23.63], [-2.63, 6.1, 23.63], [1.23, 1.56, 23.63], [-0.73, 2.71, 23.63], [0.0, 0.0, 25.66], [-1.9, 3.39, 25.66], [0.08, 6.79, 25.66], [1.99, 3.39, 25.66], [2.39, 5.49, 27.5], [4.35, 4.27, 27.54], [4.27, 2.01, 27.45], [6.29, 0.96, 27.41], [-1.5, 5.38, 27.42], [0.49, 4.29, 27.57], [0.45, 2.07, 27.39], [2.35, 0.84, 27.53], [3.69, 5.47, 29.88], [-0.08, 1.53, 29.93], [5.25, 0.28, 29.76], [5.21, 2.98, 29.82], [0.95, 4.48, 29.87], [-1.23, 5.2, 30.44], [2.55, 0.62, 29.81], [2.42, 2.83, 30.44], [-2.65, 5.9, 43.03], [5.11, 4.4, 40.92], [-2.65, 5.9, 38.75], [5.11, 4.39, 36.58], [-2.66, 5.91, 34.41], [5.12, 4.42, 32.26], [-0.11, 1.37, 43.03], [3.84, 6.66, 40.92], [-0.11, 1.37, 38.75], [3.85, 6.66, 36.61], [-0.11, 1.38, 34.46], [3.82, 6.69, 32.35], [-1.38, 3.64, 43.03], [6.38, 2.13, 40.92], [-1.38, 3.64, 38.75], [6.38, 2.14, 36.61], [-1.39, 3.63, 34.4], [6.37, 2.12, 32.34], [2.54, 5.9, 43.03], [2.52, 4.4, 40.92], [2.54, 5.9, 38.75], [2.52, 4.39, 36.59], [2.55, 5.9, 34.44], [2.51, 4.43, 32.24], [5.08, 1.37, 43.03], [1.25, 6.66, 40.92], [5.08, 1.37, 38.75], [1.24, 6.66, 36.6], [5.08, 1.38, 34.44], [1.25, 6.66, 32.38], [3.81, 3.64, 43.03], [3.79, 2.13, 40.92], [3.81, 3.64, 38.75], [3.79, 2.14, 36.6], [3.81, 3.63, 34.35], [3.81, 2.11, 32.21], [-0.05, 5.9, 43.03], [-0.08, 4.4, 40.92], [-0.05, 5.9, 38.75], [-0.08, 4.39, 36.59], [-0.06, 5.9, 34.42], [-0.08, 4.4, 32.33], [2.49, 1.37, 43.03], [-1.35, 6.66, 40.92], [2.49, 1.37, 38.75], [-1.35, 6.66, 36.59], [2.49, 1.39, 34.41], [-1.35, 6.66, 32.32], [1.22, 3.64, 43.03], [1.19, 2.13, 40.92], [1.22, 3.64, 38.75], [1.19, 2.13, 36.6], [1.23, 3.63, 34.41], [1.18, 2.13, 32.3]], "relaxed_positions_A": [[1.91, 5.34, 7.68], [5.55, 0.66, 7.37], [3.81, 1.88, 7.6], [2.13, 3.21, 7.43], [6.68, 1.27, 9.4], [3.66, 3.82, 9.39], [4.08, 0.01, 9.55], [0.83, 3.52, 9.44], [2.26, 5.49, 11.62], [4.33, 4.39, 11.63], [4.33, 2.15, 11.67], [6.3, 0.94, 11.79], [-1.48, 5.41, 11.61], [0.42, 4.2, 11.71], [0.56, 1.9, 11.6], [2.53, 0.82, 11.44], [0.0, 0.0, 13.49], [-1.9, 3.39, 13.49], [0.08, 6.79, 13.49], [1.99, 3.39, 13.49], [3.22, 4.95, 15.52], [1.26, 6.1, 15.52], [5.12, 1.56, 15.52], [3.16, 2.71, 15.52], [-0.67, 4.95, 15.52], [-2.63, 6.1, 15.52], [1.23, 1.56, 15.52], [-0.73, 2.71, 15.52], [0.0, 0.0, 17.55], [-1.9, 3.39, 17.55], [0.08, 6.79, 17.55], [1.99, 3.39, 17.55], [2.74, 5.23, 19.57], [4.71, 4.08, 19.57], [4.65, 1.84, 19.57], [6.61, 0.69, 19.57], [-1.15, 5.23, 19.57], [0.81, 4.08, 19.57], [0.76, 1.84, 19.57], [2.72, 0.69, 19.57], [0.0, 0.0, 21.6], [-1.9, 3.39, 21.6], [0.08, 6.79, 21.6], [1.99, 3.39, 21.6], [3.22, 4.95, 23.63], [1.26, 6.1, 23.63], [5.12, 1.56, 23.63], [3.16, 2.71, 23.63], [-0.67, 4.95, 23.63], [-2.63, 6.1, 23.63], [1.23, 1.56, 23.63], [-0.73, 2.71, 23.63], [0.0, 0.0, 25.66], [-1.9, 3.39, 25.66], [0.08, 6.79, 25.66], [1.99, 3.39, 25.66], [2.38, 5.49, 27.52], [4.35, 4.27, 27.55], [4.25, 2.02, 27.49], [6.27, 0.95, 27.36], [-1.48, 5.37, 27.43], [0.5, 4.27, 27.58], [0.45, 2.05, 27.39], [2.35, 0.83, 27.54], [3.7, 5.46, 29.89], [-0.06, 1.53, 29.93], [5.26, 0.29, 29.74], [5.22, 2.99, 29.84], [0.94, 4.5, 29.87], [-1.24, 5.22, 30.46], [2.58, 0.64, 29.82], [2.42, 2.85, 30.46], [-2.65, 5.9, 43.08], [5.12, 4.4, 40.97], [-2.65, 5.9, 38.8], [5.12, 4.4, 36.61], [-2.66, 5.91, 34.43], [5.13, 4.42, 32.31], [-0.11, 1.38, 43.08], [3.85, 6.66, 40.97], [-0.11, 1.38, 38.8], [3.85, 6.66, 36.62], [-0.11, 1.38, 34.48], [3.82, 6.69, 32.36], [-1.38, 3.64, 43.08], [6.39, 2.14, 40.97], [-1.38, 3.64, 38.8], [6.38, 2.14, 36.62], [-1.39, 3.63, 34.43], [6.37, 2.12, 32.35], [2.55, 5.9, 43.08], [2.52, 4.4, 40.97], [2.54, 5.9, 38.8], [2.52, 4.4, 36.61], [2.54, 5.91, 34.45], [2.51, 4.41, 32.31], [5.08, 1.38, 43.08], [1.25, 6.66, 40.97], [5.08, 1.38, 38.8], [1.25, 6.66, 36.61], [5.08, 1.38, 34.45], [1.26, 6.66, 32.38], [3.82, 3.64, 43.08], [3.79, 2.14, 40.97], [3.81, 3.64, 38.8], [3.79, 2.14, 36.61], [3.81, 3.64, 34.41], [3.81, 2.13, 32.28], [-0.05, 5.9, 43.08], [-0.07, 4.4, 40.97], [-0.05, 5.9, 38.8], [-0.07, 4.4, 36.61], [-0.05, 5.91, 34.45], [-0.08, 4.41, 32.36], [2.49, 1.38, 43.08], [-1.34, 6.66, 40.97], [2.49, 1.38, 38.8], [-1.34, 6.66, 36.61], [2.49, 1.39, 34.44], [-1.34, 6.65, 32.34], [1.22, 3.64, 43.08], [1.2, 2.14, 40.97], [1.22, 3.64, 38.8], [1.2, 2.13, 36.62], [1.23, 3.63, 34.45], [1.19, 2.14, 32.34]], "largest_force_eV_per_A": 0.02}, "notes_on_the_results": {"warnings": ["Alone, the slab of AgCuS has states deep in its gap, as a face that isn't fully reconstructed does. Its bare levels, the dipole and the work may therefore be far from a real surface's, and so may the line-up where the crystals hardly bond.", "The Fermi level has reached r²SCAN's own valence band, whose carriers hold it back, so the barriers are less sure. The edges are read just behind the relaxed atoms.", "The joined cell has rearranged, moving an atom of S in AgCuS by 3.4 Å, and another search could end elsewhere.", "Alone, the slab of AgCuS has rearranged, moving an atom of Ag by 2.3 Å. Its bare levels are that slab's, and the work is measured against it."]}, "run_times": ["structure search with the learned potential PET-MAD and D3 (126 atoms): 441 s on 16 vCPUs (AMD EPYC).", "r²SCAN+rVV10 potentials and edges of a bulk crystal in our DFT code (6 atoms): 9 s on 16 vCPUs (AMD EPYC).", "HSE06 band edges of a bulk crystal in our DFT code (6 atoms): 13 s on 16 vCPUs (AMD EPYC).", "r²SCAN+rVV10 relaxation of a slab in our DFT code, 7 runs (54 to 126 atoms): 122 to 2,020 s each on 16 vCPUs (Intel Xeon).", "r²SCAN+rVV10 single point of a slab in our DFT code, 3 runs (126 atoms): 431 to 650 s each on 60 vCPUs (Intel Xeon).", "r²SCAN+rVV10 single point of a slab in our DFT code, 4 runs (54 to 72 atoms): 162 to 548 s each on 16 vCPUs (Intel Xeon)."]}